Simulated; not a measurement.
{"title": "Diffusion of Ta through ZrB₂, as an interstitial", "series": ["Guests in ZrB₂, between the sites", "Ta in conducting borides, oxides and phosphides, between the sites"], "method": "Plane-wave PAW DFT in our DFT code, in a neutral periodic cell of the ideal crystal, of fixed size, at 0 K, with no zero-point energy or spin–orbit coupling. The learned potential PET-OMat-S 1.0 proposed starting structures, and gives none of the values. r²SCAN relaxed them with quicker settings: a 2×2×2 k-mesh, a smearing of 0.2 eV, coarser grids, larger cores for a host's late metals, and plane waves that fade out around 390 eV. r²SCAN's energies are single points at those structures, on a 5×5×5 mesh (interpolated from a coarser one) with that cutoff at 390 eV and a search for lower electronic and magnetic states, and are extrapolated from a smearing of 0.1 eV to none. PBEsol, RPBE and optB86b-vdW gave single points on the coarse mesh, with spin only where r²SCAN has moments and with those structures stretched to each one's own lattice, and take r²SCAN's correction for the mesh. Tantalum has 13 valence electrons.", "search": "The potential found 28 forms and tried 145 paths between them. r²SCAN then made 38 relaxations, screened the saddles that could matter by single points, and made 25 climbing-image elastic bands, from bent starts. No saddle's vibrations were calculated. The search lets the guest push out a host atom that stays near, but adds no other defect to the ideal crystal. This is diffusion through the perfect lattice, while in a real film grain boundaries are often much faster.", "definitions": "The migration barrier is the highest saddle of the lowest path found on which the guest can travel without end, over the defect's lowest form. The highest saddle over the guest's own element is the solution energy plus the barrier. The guest comes from body-centred cubic Ta. A relaxation volume is by how much the defect would swell the crystal at a fixed shape (which the bulk modulus also assumes), and directions are on the conventional cell's three axes.", "known_errors": "Interstitials' barriers in compounds haven't been checked against measurements. In tests, a final mesh 1.6 times as dense moved 9 barriers by 0.01 eV on average (0.4% of their size, and 0.03 eV at most), and 21 vacancies' formation energies by 0.03 eV on average (1.4% of their size, and 0.13 eV at most). Cells of twice the size moved 14 barriers by 0.09 eV on average (3.0% of their size, and 0.39 eV at most), and 12 vacancies' formation energies by 0.07 eV on average (2.3% of their size, and 0.29 eV at most). VASP in our DFT code's place moved 7 barriers by 0.01 eV on average (0.3% of their size, and 0.02 eV at most), and 4 vacancies' formation energies by 0.01 eV on average (0.3% of their size, and 0.02 eV at most). The search can miss a lower path or form. Of 53 routes that a test searched again, twice as hard and with other potentials, 4 ended with a saddle or a resting form over 0.1 eV lower, and 2 with one that much higher, by up to 23% of the barrier. ", "host": {"name": "ZrB₂", "structure": "AlB₂ type", "space_group": "P6/mmm (191)", "r²SCAN lattice constants, Å": [3.168, 3.168, 3.551], "r²SCAN bulk modulus, GPa": 243, "supercell": "192 sites, at least 12.67 Å from their images", "formation energy, eV per atom": {"r²SCAN": -1.07, "PBEsol": -1.08, "RPBE": -1.0, "optB86b-vdW": -1.05}, "r²SCAN mean Bader charges, e": {"Zr": 1.65, "B": -0.83}, "r²SCAN chemical potentials, in eV from the pure elements'": {"Zr-rich": {"Zr": 0.0, "B": -1.6}, "B-rich": {"Zr": -3.2, "B": 0.0}}}, "values": {"migration barrier, eV": {"r²SCAN": 1.88, "PBEsol": 1.62, "RPBE": 1.64, "optB86b-vdW": 1.69}, "solution energy, eV": {"r²SCAN": 13.09, "PBEsol": 13.31, "RPBE": 12.78, "optB86b-vdW": 13.03}, "highest saddle over the guest's own element, eV": {"r²SCAN": 14.97, "PBEsol": 14.93, "RPBE": 14.42, "optB86b-vdW": 14.72}, "directions": "That barrier is for travel within the (0 0 1) plane or any equivalent.", "migration barrier in all three dimensions (an upper bound), eV": {"r²SCAN": 2.35, "PBEsol": 1.94, "RPBE": 2.3, "optB86b-vdW": 2.07}, "agreement": "r²SCAN, PBEsol, RPBE and optB86b-vdW put the migration barrier from 1.62 to 1.88 eV, a spread of 14% of r²SCAN's value."}, "rates": {"about": "Each is log₁₀ of a rate in s⁻¹, as ν exp(−E/kT) with that functional's energy. ν is 4.8 THz, the frequency in a sine-shaped well of the limiting hop's r²SCAN height, length and mass. That leaves out the entropy and the number of equivalent hops, which can add two or more decades, and an error of 0.1 eV is 0.75 decades at 400 °C.", "one interstitial's passages over the highest saddle": {"100 °C": {"r²SCAN": -12.7, "PBEsol": -9.2, "RPBE": -9.5, "optB86b-vdW": -10.1}, "400 °C": {"r²SCAN": -1.4, "PBEsol": 0.6, "RPBE": 0.4, "optB86b-vdW": 0.0}, "800 °C": {"r²SCAN": 3.9, "PBEsol": 5.1, "RPBE": 5.0, "optB86b-vdW": 4.7}}}, "the lowest form, in r²SCAN": {"form": "The guest lies off the sites, 0.76 Å from the nearest. Empty or shared sites: Zr (0.8 Å from the guest), B (3.0 Å from the guest), B (3.1 Å from the guest). An atom of B (2.0 Å from the guest) lies off the sites, 1.55 Å from an atom of B. An atom of B (2.1 Å from the guest) lies off the sites, 1.59 Å from an atom of B. An atom of Zr (2.8 Å from the guest) lies off the sites, 2.31 Å from an atom of B.", "guest's nearest atoms' distances, Å": {"B": [2.03, 2.07, 2.21, 2.21, 2.21, 2.26, 2.27, 2.28]}, "guest's Bader charge, e": 1.09, "guest's Bader volume, Å³": 11.8, "guest's moment, μB": 0.0, "relaxation volume, Å³": 31.1, "atoms around the guest (x y z from it, Å)": "B -0.48 1.04 1.67; B -0.76 -0.63 1.82; B 1.58 -0.94 -1.22; B 1.56 0.99 -1.21; B -0.09 -1.87 -1.18; B -0.09 1.90 -1.20; B -1.72 -0.90 -1.19; B -1.71 0.95 -1.18; Zr 1.44 0.02 2.43; Zr -0.10 0.03 -2.95; Zr 1.45 -2.66 0.74; Zr 1.41 2.68 0.78; Zr 3.18 0.02 0.53; Zr -1.68 -2.66 0.75; Zr -3.16 0.02 0.78; Zr -1.70 2.77 0.73; B -0.25 -1.89 2.77; B -1.82 1.03 2.75"}, "the highest saddle, in r²SCAN": {"on a hop in which": "an atom of B moves 1.73 Å, the guest moves 1.22 Å and an atom of B moves 1.09 Å", "guest's nearest atoms' distances, Å": {"B": [2.1, 2.17, 2.34, 2.39, 2.4, 2.5], "Zr": [2.6, 2.61, 2.67, 2.69]}, "guest's Bader charge, e": 0.39, "guest's Bader volume, Å³": 14.8, "guest's moment, μB": 0.0, "relaxation volume, Å³": 31.4, "atoms around the guest (x y z from it, Å)": "B -1.17 1.74 0.12; B 1.69 1.35 0.02; B 0.42 2.30 -0.05; B -0.64 -2.30 -0.02; B -2.33 0.55 -0.12; B 2.48 -0.30 -0.01; Zr 0.96 -1.43 1.95; Zr 0.94 -1.41 -1.99; Zr -0.63 1.40 2.19; Zr -0.78 1.49 -2.10; Zr -2.23 -1.33 1.76; Zr -2.24 -1.32 -1.81; B 0.91 -3.17 -0.03; B 2.47 -2.23 -0.02; B -0.83 3.38 -0.16"}, "path": {"about": "Energies here are r²SCAN's with the quicker settings, over form A, which is the lowest with the final ones. These hops can be repeated without end, and each round advances the guest by 1.58 Å along [1 0 0] on average.", "forms": {"A": {"energy, eV": 0.0, "form": "The guest lies off the sites, 0.76 Å from the nearest. Empty or shared sites: Zr (0.8 Å from the guest), B (3.0 Å from the guest), B (3.1 Å from the guest). An atom of B (2.0 Å from the guest) lies off the sites, 1.55 Å from an atom of B. An atom of B (2.1 Å from the guest) lies off the sites, 1.59 Å from an atom of B. An atom of Zr (2.8 Å from the guest) lies off the sites, 2.31 Å from an atom of B."}, "B": {"energy, eV": 0.35, "form": "The guest lies off the sites, 0.88 Å from the nearest. Empty or shared sites: B (0.9 Å from the guest), B (1.0 Å from the guest). An atom of B (2.3 Å from the guest) lies off the sites, 1.47 Å from an atom of B. An atom of B (2.4 Å from the guest) lies off the sites, 1.55 Å from an atom of B."}, "C": {"energy, eV": 0.36, "form": "The guest is on a site of B, 0.46 Å from its centre. Empty or shared site: B (2.8 Å from the guest). An atom of B (2.2 Å from the guest) lies off the sites, 1.52 Å from an atom of B. An atom of B (3.3 Å from the guest) lies off the sites, 1.52 Å from an atom of B."}, "D": {"energy, eV": 0.43, "form": "The guest is on a site of B, 0.1 Å from its centre. Empty or shared site: B (1.7 Å from the guest). An atom of B (2.1 Å from the guest) lies off the sites, 1.51 Å from an atom of B. An atom of B (2.1 Å from the guest) lies off the sites, 1.51 Å from an atom of B."}}, "hops": [{"from": "B", "to": "C", "in which": "an atom of B moves 1.73 Å, the guest moves 1.22 Å and an atom of B moves 1.09 Å", "top, eV": 1.87}, {"from": "C", "to": "D", "in which": "an atom of B moves 1.01 Å and an atom of B moves 0.89 Å", "top, eV": 1.29}, {"from": "D", "to": "C", "in which": "an atom of B moves 1.01 Å and an atom of B moves 0.89 Å", "top, eV": 1.29}, {"from": "C", "to": "C", "in which": "an atom of B moves 2.06 Å", "top, eV": 1.47}, {"from": "C", "to": "B", "in which": "an atom of B moves 1.73 Å, the guest moves 1.22 Å and an atom of B moves 1.09 Å", "top, eV": 1.87}, {"from": "B", "to": "B", "in which": "an atom of B moves 0.69 Å, an atom of B moves 0.69 Å, an atom of B moves 0.56 Å and an atom of B moves 0.56 Å", "top, eV": 0.98}]}, "run_times": ["r²SCAN relaxation of the perfect supercell, in our DFT code (192 atoms): 78 s on 16 vCPUs (AMD EPYC).", "r²SCAN single points at the full cutoff, on the fine mesh with a search for lower electronic states, and on the coarse mesh, in our DFT code (192 atoms): 706 s on 16 vCPUs (Intel Xeon).", "single points in PBEsol, RPBE, optB86b-vdW, in our DFT code (192 atoms): 275 s on 8 vCPUs (AMD EPYC).", "relaxations of a reference crystal or molecule in each functional, in our DFT code, 8 runs (1 to 36 atoms): 5 to 49 s each on 8 vCPUs (AMD EPYC).", "a search for forms and paths with the learned potential PET-OMat-S 1.0, which only proposes structures (193 atoms): 3,203 s on 8 vCPUs (Intel Xeon).", "a stretch of the search for the lowest path, which is many r²SCAN relaxations and elastic bands, in our DFT code, 9 runs (193 atoms): 2,795 to 4,666 s each on 16 vCPUs (AMD EPYC, Intel Xeon).", "a stretch of the search for the lowest path, which is many r²SCAN relaxations and elastic bands, in our DFT code (193 atoms): 54 s on one H100.", "r²SCAN single points at the full cutoff, on the fine mesh with a search for lower electronic states, and on the coarse mesh, in our DFT code, 5 runs (193 atoms): 33 to 46 s each on one H100.", "single points in PBEsol, RPBE, optB86b-vdW, in our DFT code (193 atoms): 30 s on one H100."]}